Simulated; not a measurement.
{"subject": "a clean grain boundary", "material": "CoSi2 (fluorite)", "boundary": "Σ35 (513)[11-2] symmetric tilt boundary", "method": "Plane-wave PAW DFT in our DFT code, at 0 K, without vibrations or spin–orbit coupling. The cell is a periodic bicrystal of 84 atoms, with two equivalent boundaries about 13 Å apart. r²SCAN relaxed its atoms (to 0.01 eV/Å, from a shaken start in place of the program's test for saddles) and its third vector, with the other two held at r²SCAN's bulk lattice. The boundary's energy is the bicrystal's excess over the perfect crystal, on the same k-points in the plane. The work of separation is the energy to part one boundary into two faces in the same repeat, so it has no plastic work and no larger reconstruction. The faces are as the cut leaves them, and may keep part of the boundary. r²SCAN relaxed the faces on a coarser mesh, and their energy is on the bicrystal's. The values in PBEsol and RPBE are single points on r²SCAN's structures, scaled evenly to each method's own bulk volume. The bicrystal's mesh has 80 k-points, a Gaussian smearing of 0.15 eV is extrapolated to none, and the smooth cutoff's middle is 510 eV in r²SCAN, 450 eV in PBEsol and 450 eV in RPBE. The search for lower electronic states was on for these energies.", "search": "Potentials only proposed the structures. 741 trials, many with annealing, varied the grains' slide and the boundary's number of atoms, in repeats of up to 2 coincidence cells, at the crystal's own composition. Most ran on the learned potential NEP89, and the learned potential PET-MAD ranked the best. The first two searches, which were independent, ended on the same energy. r²SCAN relaxed 5 candidates, and this is the lowest that ended soundly, or the simplest within 0.003 J/m² plus 0.7% of it. The cut is the weakest that the potential found among 74 flat and wavy ones, with the two weakest compared in r²SCAN.", "lab_check": "Our energies of conducting compounds' boundaries have no lab check, as we found no usable measurement.", "our_tests": "These are of samples from all our crystals. Of 62 boundaries searched again, about three times as long and from other seeds, 4 fell by 3 to 5% in energy and no other by over 1%. In 30, grains 1.7 times as thick changed the energy by 1.3% on average (at most 6.5%), and the excess volume by 0.03 Å (10% of its mean). Relaxing 13 again, with no symmetry and the program's own tolerances and test for saddles, left 12 within 0.5%, while one grain of the other transformed. On six, VASP's r²SCAN was within 3% of our DFT code's in the work of separation, and in the energy within 4%, or 0.003 J/m² for a twin of 0.02.", "doubts": ["Its work of separation is an upper bound, as a larger repeat or a further search may find a weaker cut.", "Some of these results are doubtful; see the notes after them."], "geometry": {"relation": "The upper grain is the lower one turned by 180° about the boundary's normal.", "disorientation_deg": 34.0, "lower_grain's_directions": {"x": "[11-2]", "y": "[-5 13 4]"}, "r²SCAN_lattice_constants_A": [5.316, 5.316, 5.316], "in_series": ["symmetric tilt about [11-2], at 122.9° (the tilt angle, which is 0° on (1-10))"]}, "boundary_energy_J_m2": {"r²SCAN": 1.221, "PBEsol": 1.168, "RPBE": 1.01}, "work_of_separation_J_m2": {"r²SCAN": 3.05, "PBEsol": 3.2, "RPBE": 2.4}, "agreement": "The methods agree on the sign of the boundary's energy, and span 17% of r²SCAN's value. The methods agree on the sign of the work of separation, and span 26% of r²SCAN's value.", "r²SCAN_form": {"about": "A bond joins unlike atoms within 2.88 Å, so any between like atoms go uncounted. An atom is disturbed if its nearest shells, of twelve or more atoms, lie, as a root mean square, over a tenth of the shortest bond from their places in either grain. A hole's radius is the distance from its middle to the nearest nucleus. Counts are for one boundary.", "excess_volume_A3_per_A2": 0.31, "repeat_in_coincidence_cells": 1, "repeat's_area_A2": 41.8, "the_boundary's_plane_is": "no mirror or glide plane", "disturbed_atoms_per_nm2": 50.3, "net_bonds_missing_per_nm2": 4.8, "bonds_cut_in_separation_per_nm2": 23.9, "shortest_distances_A": {"bicrystal": {"Co–Co": 2.41, "Co–Si": 2.13, "Si–Si": 2.33}, "bulk": {"Co–Co": 3.76, "Co–Si": 2.3, "Si–Si": 2.66}}, "roomiest_hole's_radius_A": {"bicrystal": 2.3, "bulk": 2.3}}, "r²SCAN_sites": {"about": "The 12 most disturbed of the boundary's unlike sites, and then the bulk's.", "columns": ["element", "height_over_the_boundary_A", "in_each_repeat", "bonds", "shortest_bond_A", "mean_bond_A", "voronoi_volume_A3", "bader_charge_e"], "rows": [["Co", 0.27, 1, 8, 2.32, 2.44, 12.8, -0.54], ["Si", -0.68, 1, 3, 2.13, 2.22, 14.4, 0.3], ["Si", 0.35, 1, 3, 2.22, 2.33, 15.3, 0.21], ["Co", -0.69, 1, 7, 2.23, 2.33, 11.6, -0.75], ["Si", -0.68, 1, 4, 2.36, 2.39, 14.2, 0.31], ["Co", 1.43, 1, 7, 2.23, 2.33, 11.6, -0.81], ["Si", 0.67, 1, 5, 2.3, 2.39, 13.8, 0.25], ["Si", 1.38, 1, 4, 2.2, 2.32, 13.7, 0.42], ["Si", -1.29, 1, 4, 2.32, 2.35, 14.7, 0.43], ["Si", 1.72, 1, 3, 2.23, 2.28, 14.0, 0.43], ["Si", -1.83, 1, 4, 2.23, 2.4, 13.2, 0.49], ["Co", -1.35, 1, 8, 2.32, 2.39, 11.9, -0.65], ["Co", "bulk", null, 8, 2.3, 2.3, 10.6, -1.16], ["Si", "bulk", null, 4, 2.3, 2.3, 13.5, 0.58]]}, "r²SCAN_other_forms": [{"repeat_in_coincidence_cells": 1, "boundary_energy_J_m2": 1.307, "excess_volume_A3_per_A2": 0.26}, {"repeat_in_coincidence_cells": 2, "boundary_energy_J_m2": 1.34, "excess_volume_A3_per_A2": 0.26}], "r²SCAN_structure": {"about": "The relaxed bicrystal, in Cartesian Å. One boundary lies at z = 12.89, and the other at about 0.", "cell": [[6.51, 0.0, 0.0], [-1.085, 6.419, 0.0], [0.0, 0.0, 25.778]], "atoms": ["Co 1.21 4.92 0.27", "Si 1.06 0.52 0.35", "Si 2.16 2.79 0.67", "Si 3.41 4.93 1.38", "Co 4.44 2.91 1.43", "Si 5.59 1.01 1.72", "Si 0.13 3.49 2.06", "Co 1.31 1.45 2.35", "Si 1.26 5.81 2.51", "Si 3.45 1.72 3.08", "Co 3.48 6.11 3.24", "Si 4.54 4.06 3.48", "Si 0.21 0.15 3.95", "Co 0.18 4.54 4.10", "Si 1.26 2.52 4.37", "Si 2.36 4.87 4.82", "Co 3.44 2.84 5.06", "Si 4.54 0.83 5.27", "Si 5.62 3.25 5.73", "Co 0.18 1.23 5.96", "Si 0.18 5.61 6.16", "Si 2.35 1.55 6.61", "Co 2.37 5.96 6.84", "Si 3.47 3.97 7.07", "Si 4.54 6.36 7.54", "Co 5.61 4.34 7.78", "Si 0.20 2.31 7.98", "Si 1.29 4.67 8.39", "Co 2.40 2.65 8.61", "Si 3.45 0.64 8.85", "Si 4.55 3.08 9.39", "Co 5.62 1.05 9.59", "Si 5.58 5.40 9.80", "Si 1.30 1.40 10.18", "Co 1.24 5.71 10.43", "Si 2.41 3.78 10.58", "Si 3.41 6.23 11.06", "Co 4.48 4.19 11.54", "Si 5.78 2.20 11.60", "Co 1.54 2.51 12.20", "Si 0.24 4.47 12.21", "Si 2.37 0.45 12.21", "Co 4.21 1.50 13.16", "Si 4.37 5.90 13.24", "Si 3.27 3.63 13.56", "Si 2.02 1.49 14.27", "Co 0.98 3.51 14.32", "Si -0.17 5.40 14.61", "Si 5.30 2.93 14.95", "Co 4.12 4.97 15.24", "Si 4.17 0.61 15.40", "Si 1.97 4.70 15.97", "Co 1.95 0.30 16.13", "Si 0.88 2.36 16.37", "Si 5.22 6.27 16.83", "Co 5.24 1.88 16.99", "Si 4.16 3.90 17.26", "Si 3.07 1.55 17.71", "Co 1.98 3.57 17.95", "Si 0.89 5.59 18.16", "Si -0.20 3.17 18.62", "Co 5.24 5.19 18.85", "Si 5.24 0.81 19.05", "Si 3.07 4.87 19.49", "Co 3.06 0.45 19.73", "Si 1.96 2.45 19.96", "Si 0.89 0.06 20.43", "Co -0.19 2.08 20.67", "Si 5.23 4.10 20.87", "Si 4.14 1.75 21.28", "Co 3.03 3.76 21.50", "Si 1.98 5.78 21.73", "Si 0.88 3.34 22.28", "Co -0.20 5.37 22.48", "Si -0.16 1.01 22.69", "Si 4.13 5.02 23.07", "Co 4.19 0.71 23.32", "Si 3.02 2.64 23.47", "Si 2.02 0.19 23.95", "Co 0.95 2.22 24.43", "Si -0.36 4.22 24.49", "Co 3.89 3.91 25.09", "Si 5.19 1.94 25.10", "Si 3.05 5.97 25.10"]}, "notes_on_the_results": {"doubts": ["So one of another composition may be lower."]}, "run_times": ["search for the boundary's low forms, on the learned potential NEP89 (in LAMMPS) and the learned potential PET-MAD, 2 runs: 977 to 1,044 s each on 16 vCPUs (AMD EPYC).", "r²SCAN relaxation of the bulk, in our DFT code (3 atoms): 19 s on 16 vCPUs (AMD EPYC).", "r²SCAN relaxation of one form of the boundary, with single points of it and of the perfect crystal, in our DFT code, 4 runs (84 atoms): 323 to 446 s each on 16 vCPUs (AMD EPYC).", "r²SCAN relaxation of one form of the boundary, with single points of it and of the perfect crystal, in our DFT code (168 atoms): 497 s on 32 vCPUs (AMD EPYC).", "r²SCAN single points of the bicrystal and the perfect crystal, in our DFT code, 2 runs (84 atoms): 621 to 821 s each on 16 vCPUs (AMD EPYC).", "search for the weakest cut, on the learned potential PET-MAD (84 atoms): 90 s on 16 vCPUs (Intel Xeon).", "r²SCAN relaxation and single point of the cleaved cell, in our DFT code, 2 runs (84 atoms): 1,093 to 1,216 s each on 16 vCPUs (AMD EPYC).", "PBEsol relaxation of the bulk, in our DFT code (3 atoms): 15 s on 16 vCPUs (AMD EPYC).", "PBEsol single points of the bicrystal and the perfect crystal, in our DFT code (84 atoms): 260 s on 16 vCPUs (AMD EPYC).", "PBEsol single point of the cleaved cell, in our DFT code (84 atoms): 268 s on 16 vCPUs (AMD EPYC).", "RPBE relaxation of the bulk, in our DFT code (3 atoms): 15 s on 16 vCPUs (AMD EPYC).", "RPBE single points of the bicrystal and the perfect crystal, in our DFT code (84 atoms): 286 s on 16 vCPUs (AMD EPYC).", "RPBE single point of the cleaved cell, in our DFT code (84 atoms): 365 s on 16 vCPUs (AMD EPYC).", "r²SCAN single points of the bicrystal and the perfect crystal, in our DFT code (168 atoms): 843 s on 32 vCPUs (AMD EPYC)."]}